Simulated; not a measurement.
{"material": "Fm-3m GeTe(110) on Aea2 Si₂CN₄(100)", "family": "junctions of semiconductors and insulators", "design": {"substrate": "Si2CN4", "film": "GeTe Fm-3m", "fit": 1}, "method": "One abrupt interface between two stoichiometric slabs in vacuum, at 0 K, with the film strained to the substrate. Indices are on the axes of each space group's standard setting. Each crystal was relaxed beforehand in r²SCAN+rVV10 in VASP. The learned potential PET-MAD ranked its faces and endings, and with D3 chose the arrangement, and but for magnetic metals and some other magnets set the film's thinning and inner displacements and each slab's far face, which DFT holds as they are. r²SCAN+rVV10 in our DFT code (PAW, 480 eV, dipole correction) relaxed up to 6 Å on each side of the interface, and the same atoms of each slab alone, for up to three pairs of endings. The values are those of the pair with the highest work of separation less the cost of its two cuts, which is the potential's less what the bare slabs gain in DFT. Band edges are those of the unstrained bulk crystals in HSE06, plus any spin–orbit shift from r²SCAN in VASP, lined up by the atoms' potentials in each slab's middle, and followed to the interface along any field there.", "check_against_measurements": {"summary": "The valence offsets were compared with published measurements on 103 pairs, whatever face was measured, and the conduction offsets on 40, many of them derived from measured gaps. They were 0.91 and 0.93 eV off (root mean square). Half of the valence offsets were within 0.38 eV, but 19 missed by over 1 eV, and the worst by 3.9 eV. Sorted afterwards, those with a face that is said to be made neutral by a partly filled plane, or with a warning of a field, did no better than predicting no change, and those with a gap of over 6 eV were about 1.2 eV off. The work and the dipole are unchecked. About a fifth of the library was added after this comparison: most of its magnets, ordered alloys and semimetals, every crystal of over 24 atoms, and those with Pr, Nd or a noble gas.", "properties": {"valence offset": {"bar": "missed, with a mean error in a change of 0.92 eV, against a bar of 0.35 and 1.76 for predicting no change", "least_change_taken_as_resolved": "0.95 eV"}, "conduction offset": {"bar": "missed, with a mean error in a change of 0.70 eV, against a bar of 0.35 and 1.42 for predicting no change", "least_change_taken_as_resolved": "0.95 eV"}}}, "known_limit": "Our DFT code often warns that a k-mesh, which is shifted off Γ, lacks the crystal's symmetry. For 107 bulk crystals with that warning, the HSE06 gaps were within 0.1 eV of VASP's. Its effect on the slabs is untested.", "warnings": ["Spin–orbit coupling may close or invert GeTe's gap, which these edges don't allow for, so they may be out by a few tenths of an eV.", "Nothing tests how far the two crystals would react in time, or whether this interface could be grown. Other faces, endings or oxygen contents can give very different values."], "caution": "Some of these results are doubtful; see the notes after them.", "substrate": {"formula": "Si2CN4", "space_group": "Aea2", "lattice_lengths_A": [5.447, 13.937, 4.835], "face": "(100)", "cells_in_the_ending": 1, "outer_planes_before_relaxing": "SiN, CN₂ at 0.7 Å, SiN at 1.3 Å, SiN at 2.8 Å", "on_the_relaxed_bare_face": "each element's outermost atom lies at a depth of 0.0 Å for N, 0.4 Å for C and 0.5 Å for Si", "hse06_gap_eV": 5.77, "r2scan_rvv10_gap_without_spin_orbit_coupling_eV": 4.9, "spin_orbit_coupling_included": false, "bare_ionisation_energy_eV": 7.69, "bare_electron_affinity_eV": 1.92}, "film": {"formula": "GeTe", "space_group": "Fm-3m", "lattice_lengths_A": [5.945, 5.945, 5.945], "face": "(110)", "cells_in_the_ending": 1, "outer_planes_before_relaxing": "GeTe, GeTe at 2.1 Å", "on_the_relaxed_bare_face": "each element's outermost atom lies at a depth of 0.0 Å for Te and 0.3 Å for Ge", "note": "The lattice lengths are the unstrained crystal's, and the bare levels the strained film's.", "hse06_gap_eV": 0.28, "r2scan_rvv10_gap_without_spin_orbit_coupling_eV": 0.12, "spin_orbit_coupling_included": true, "bare_ionisation_energy_eV": 4.56, "bare_electron_affinity_eV": 4.28}, "fit": "4 cells of GeTe(110) on 3 of Si₂CN₄(100), with [1-12] along [011], in 101.1 Å² and 235 atoms; the film is strained by +1.5% and −0.4% in the plane and −0.4% along its normal", "values": {"valence_offset_eV": 2.29, "conduction_offset_eV": -3.2, "work_of_separation_J_per_m2": 0.65, "shortest_distance_across_A": 1.92, "interface_dipole_eV": -0.84, "alignment": "straddling (type I), with the lower conduction edge in GeTe and the higher valence edge in GeTe"}, "standard_errors": {}, "definitions": {"valence_offset_eV": "The film's valence edge less the substrate's.", "conduction_offset_eV": "The film's conduction edge less the substrate's.", "work_of_separation_J_per_m2": "The energy to part the interface into two relaxed slabs, with the film still strained.", "shortest_distance_across_A": "The shortest distance between an atom of the substrate and one of the film.", "interface_dipole_eV": "How far joining raises the film's levels against the substrate's, from where a common vacuum level puts them."}, "search": ["the learned potential PET-MAD, with D3's dispersion, relaxed 32 placings, and has a work of separation of 0.69 J/m² for this one", "Si₂CN₄ ends, before relaxing and in one cell of its face, in SiN, CN₂ at 0.7 Å, SiN at 1.3 Å, SiN at 2.8 Å", "GeTe ends, before relaxing and in one cell of its face, in GeTe, GeTe at 2.1 Å"], "other_endings": [], "bonding": "shortest distance across 1.92 Å (Ge–N, the film's atom first); contacts within 1.17 times their covalent radii and 0.7 Å of both atoms' shortest: Ge–N 2.0 per nm² at 1.92–1.93 Å, Ge–Si 1.0 per nm² at 2.48 Å, Te–Si 2.0 per nm² at 2.58 Å", "structure": {"cell_A": [[-2.418, 6.968, 0.0], [-12.088, -6.968, 0.0], [0.0, 0.0, 53.76]], "symbols": "N Si N C N Si N N Si N C N Si N N Si N C N Si N N Si N C N Si N N Si N C N Si N N Si N C N Si N N Si N C N Si N N Si N C N Si N N Si N C N Si N N Si N C N Si N N Si N C N Si N N Si N C N Si N N Si N C N Si N N Si N C N Si N N Si N C N Si N N Si N C N Si N N Si N C N Si N N Si N C N Si N N Si N C N Si N N Si N C N Si N N Si N C N Si N Ge Te Ge Te Ge Te Ge Te Ge Te Ge Te Ge Te Ge Te Ge Te Ge Te Ge Te Ge Te Ge Te Ge Te Ge Te Ge Te Ge Te Ge Te Ge Te Ge Te Ge Te Ge Te Ge Te Ge Te Ge Te Ge Te Ge Te Ge Te Ge Te Ge Te Ge Te Ge Te Ge Te Ge Te Ge Te Ge Te Ge Te Ge Te Ge Te Ge Te Ge Te Ge Te Ge Te Ge Te", "substrate_atoms": 147, "positions_from_the_learned_potential_A": [[-5.57, 2.68, 6.56], [-7.06, 2.33, 7.06], [-7.78, 0.84, 6.99], [-7.54, -0.37, 7.02], [-4.99, 5.42, 7.05], [-4.86, 3.79, 7.58], [-8.01, 3.5, 7.85], [-5.57, 3.74, 9.19], [-7.25, 4.1, 9.31], [-5.11, -1.2, 9.5], [-5.05, -0.04, 9.8], [-5.06, 1.13, 10.08], [-4.83, 2.79, 10.42], [-8.0, 3.19, 10.58], [-5.57, 3.17, 11.93], [-7.25, 2.82, 12.09], [-7.53, 1.2, 12.47], [-7.5, -0.0, 12.61], [-2.69, -1.2, 12.75], [-4.83, 4.15, 13.14], [-5.57, -3.17, 13.29], [-5.57, 3.8, 14.66], [-7.25, 4.15, 14.81], [-5.11, -1.2, 15.19], [-5.08, -0.0, 15.34], [-5.11, 1.2, 15.48], [-4.83, 2.82, 15.86], [-7.99, 3.17, 16.02], [-5.57, 3.17, 17.38], [-7.25, 2.82, 17.53], [-7.53, 1.2, 17.92], [-7.5, -0.0, 18.06], [-2.69, -1.2, 18.2], [-4.83, 4.15, 18.58], [-5.57, -3.17, 18.74], [-5.58, 3.77, 20.1], [-7.25, 4.11, 20.26], [-5.12, -1.26, 20.75], [-5.0, -0.06, 20.77], [-4.93, 1.14, 20.82], [-4.78, 2.77, 21.25], [-8.01, 3.07, 21.43], [-5.55, 3.04, 22.77], [-7.21, 2.63, 22.88], [-7.42, 0.95, 23.12], [-7.39, -0.19, 23.5], [-2.46, -1.24, 23.26], [-4.81, 4.16, 23.86], [-7.86, 3.55, 24.18], [-12.82, -4.29, 6.56], [-2.22, 2.33, 7.06], [-2.95, 0.84, 6.99], [-2.7, -0.37, 7.02], [-12.24, -1.54, 7.05], [-12.11, -3.18, 7.58], [-3.17, 3.5, 7.85], [-12.83, -3.23, 9.19], [-2.42, 4.1, 9.31], [-2.69, 5.76, 9.5], [-0.22, -0.04, 9.8], [-12.32, -5.84, 10.08], [-12.08, -4.18, 10.42], [-3.16, 3.19, 10.58], [-12.82, -3.8, 11.93], [-2.41, 2.82, 12.09], [-2.69, 1.2, 12.47], [-2.66, 0.0, 12.61], [-12.36, -1.2, 12.75], [-12.08, -2.82, 13.14], [-3.15, 3.8, 13.29], [-12.82, -3.17, 14.66], [-2.41, 4.15, 14.81], [-2.69, 5.77, 15.19], [-0.24, -0.0, 15.34], [-12.36, -5.77, 15.48], [-12.08, -4.15, 15.86], [-3.15, 3.17, 16.02], [-12.82, -3.8, 17.38], [-2.41, 2.82, 17.53], [-2.69, 1.2, 17.92], [-2.66, 0.0, 18.06], [-12.36, -1.2, 18.2], [-12.08, -2.82, 18.58], [-3.15, 3.8, 18.74], [-12.83, -3.16, 20.1], [-2.41, 4.21, 20.24], [-2.67, 5.85, 20.57], [-0.19, 0.06, 20.81], [-12.29, -5.74, 21.07], [-12.08, -4.08, 21.34], [-3.15, 3.25, 21.48], [-12.85, -3.63, 22.85], [-2.39, 2.85, 22.99], [-2.49, 1.17, 23.25], [-2.47, -0.03, 23.27], [-12.05, -0.94, 22.73], [-12.05, -2.35, 23.7], [-3.23, 3.64, 24.27], [-7.99, -4.29, 6.56], [-9.48, -4.64, 7.06], [-12.62, 0.84, 6.99], [-12.38, -0.37, 7.02], [-7.4, -1.54, 7.05], [-7.27, -3.18, 7.58], [-10.42, -3.47, 7.85], [-7.99, -3.23, 9.19], [-9.67, -2.87, 9.31], [-9.94, -1.2, 9.5], [-9.89, -0.04, 9.8], [-9.9, 1.13, 10.08], [-9.67, 2.79, 10.42], [-10.42, -3.78, 10.58], [-7.99, -3.8, 11.93], [-9.66, -4.15, 12.09], [-12.36, 1.2, 12.47], [-12.33, -0.0, 12.61], [-7.53, -1.2, 12.75], [-7.25, -2.82, 13.14], [-10.41, -3.17, 13.29], [-7.99, -3.17, 14.66], [-9.66, -2.82, 14.81], [-9.94, -1.2, 15.19], [-9.91, 0.0, 15.34], [-9.94, 1.2, 15.48], [-7.25, -4.15, 15.86], [-10.41, -3.8, 16.02], [-7.99, -3.8, 17.38], [-9.66, -4.15, 17.53], [-12.36, 1.2, 17.92], [-12.33, -0.0, 18.06], [-7.53, -1.2, 18.2], [-7.25, -2.82, 18.58], [-10.41, -3.17, 18.74], [-7.99, -3.17, 20.11], [-9.65, -2.77, 20.23], [-9.8, -1.12, 20.51], [-9.92, 0.04, 20.76], [-10.11, 1.2, 21.03], [-7.29, -4.16, 21.32], [-10.42, -3.65, 21.49], [-7.99, -3.75, 22.86], [-9.7, -3.96, 23.03], [-9.99, -5.61, 23.4], [-12.2, 0.23, 23.05], [-7.4, -1.32, 23.92], [-7.1, -2.97, 24.1], [-10.51, -2.94, 24.17], [-10.32, -2.38, 46.92], [-12.53, -0.8, 47.2], [-1.77, 4.53, 45.33], [-11.34, -4.27, 45.1], [-10.33, -2.36, 42.81], [-12.55, -0.78, 42.89], [-1.72, 4.49, 40.86], [-11.39, -4.22, 40.86], [-10.18, -2.48, 38.77], [-12.6, -0.74, 38.77], [-1.72, 4.49, 36.68], [-11.39, -4.22, 36.68], [-10.18, -2.48, 34.58], [-12.6, -0.74, 34.58], [-1.72, 4.49, 32.49], [-11.39, -4.22, 32.49], [-10.16, -2.62, 30.54], [-12.66, -0.68, 30.38], [-1.77, 4.3, 27.95], [-11.53, -4.3, 28.04], [-10.29, -2.5, 26.03], [-12.86, -1.17, 25.86], [-0.65, 1.11, 46.92], [-2.86, 2.68, 47.2], [-4.19, 1.05, 45.33], [-1.67, -0.79, 45.1], [-0.66, 1.13, 42.81], [-2.88, 2.7, 42.89], [-4.14, 1.0, 40.86], [-1.72, -0.74, 40.86], [-0.51, 1.0, 38.77], [-2.93, 2.74, 38.77], [-4.14, 1.0, 36.68], [-1.72, -0.74, 36.68], [-0.51, 1.0, 34.58], [-2.93, 2.74, 34.58], [-4.14, 1.0, 32.49], [-1.72, -0.74, 32.49], [-0.52, 0.85, 30.26], [-2.96, 2.77, 30.5], [-4.08, 0.73, 28.34], [-1.74, -0.68, 28.16], [-0.83, 1.11, 26.19], [-3.2, 2.7, 26.21], [-5.48, 4.59, 46.92], [-5.27, -0.8, 47.2], [-6.61, -2.43, 45.33], [-6.5, 2.7, 45.1], [-5.49, 4.61, 42.81], [-5.3, -0.78, 42.89], [-6.55, -2.48, 40.86], [-6.55, 2.74, 40.86], [-5.35, 4.49, 38.77], [-5.35, -0.74, 38.77], [-6.55, -2.48, 36.68], [-6.55, 2.74, 36.68], [-5.35, 4.49, 34.58], [-5.35, -0.74, 34.58], [-6.55, -2.48, 32.49], [-6.55, 2.74, 32.49], [-5.2, 4.38, 30.58], [-5.38, -0.66, 30.38], [-6.62, -2.38, 28.17], [-6.74, 2.82, 27.83], [-6.62, 4.19, 25.5], [-5.33, -0.55, 26.24], [-7.9, 1.11, 46.92], [-7.69, -4.28, 47.2], [-11.45, 1.05, 45.33], [-8.92, -0.79, 45.1], [-7.91, 1.13, 42.81], [-7.72, -4.27, 42.89], [-11.39, 1.0, 40.86], [-8.97, -0.74, 40.86], [-7.76, 1.0, 38.77], [-7.76, -4.22, 38.77], [-11.39, 1.0, 36.68], [-8.97, -0.74, 36.68], [-7.76, 1.0, 34.58], [-7.76, -4.22, 34.58], [-11.39, 1.0, 32.49], [-8.97, -0.74, 32.49], [-7.77, 0.84, 30.42], [-7.85, -4.21, 30.3], [-11.44, 0.89, 28.48], [-9.0, -0.59, 28.32], [-8.16, 1.03, 26.31], [-7.91, -4.06, 26.24]], "relaxed_positions_A": [[-5.57, 2.68, 6.56], [-7.06, 2.33, 7.06], [-7.78, 0.84, 6.99], [-7.54, -0.37, 7.02], [-4.99, 5.42, 7.05], [-4.86, 3.79, 7.58], [-8.01, 3.5, 7.85], [-5.57, 3.74, 9.19], [-7.25, 4.1, 9.31], [-5.11, -1.2, 9.5], [-5.05, -0.04, 9.8], [-5.06, 1.13, 10.08], [-4.83, 2.79, 10.42], [-8.0, 3.19, 10.58], [-5.57, 3.17, 11.93], [-7.25, 2.82, 12.09], [-7.53, 1.2, 12.47], [-7.5, 0.0, 12.61], [-2.69, -1.2, 12.75], [-4.83, 4.15, 13.14], [-5.57, -3.17, 13.29], [-5.57, 3.8, 14.66], [-7.25, 4.15, 14.81], [-5.11, -1.2, 15.19], [-5.08, 0.0, 15.34], [-5.11, 1.2, 15.48], [-4.83, 2.82, 15.86], [-7.99, 3.17, 16.02], [-5.57, 3.17, 17.38], [-7.25, 2.82, 17.53], [-7.53, 1.2, 17.92], [-7.5, 0.0, 18.06], [-2.69, -1.2, 18.2], [-4.83, 4.15, 18.58], [-5.57, -3.17, 18.74], [-5.58, 3.77, 20.09], [-7.26, 4.12, 20.27], [-5.16, -1.24, 20.71], [-5.05, -0.05, 20.79], [-5.01, 1.15, 20.87], [-4.78, 2.79, 21.26], [-8.01, 3.09, 21.46], [-5.55, 3.15, 22.77], [-7.18, 2.66, 22.92], [-7.35, 0.97, 23.17], [-7.34, -0.16, 23.56], [-2.89, -1.02, 23.3], [-4.81, 4.38, 23.78], [-7.85, 3.55, 24.24], [-12.82, -4.29, 6.56], [-2.22, 2.33, 7.06], [-2.95, 0.84, 6.99], [-2.7, -0.37, 7.02], [-12.24, -1.54, 7.05], [-12.11, -3.18, 7.58], [-3.17, 3.5, 7.85], [-12.83, -3.23, 9.19], [-2.42, 4.1, 9.31], [-2.69, 5.76, 9.5], [-0.22, -0.04, 9.8], [-12.32, -5.84, 10.08], [-12.08, -4.18, 10.42], [-3.16, 3.19, 10.58], [-12.82, -3.8, 11.93], [-2.41, 2.82, 12.09], [-2.69, 1.2, 12.47], [-2.66, 0.0, 12.61], [-12.36, -1.2, 12.75], [-12.08, -2.82, 13.14], [-3.15, 3.8, 13.29], [-12.82, -3.17, 14.66], [-2.41, 4.15, 14.81], [-2.69, 5.77, 15.19], [-0.24, 0.0, 15.34], [-12.36, -5.77, 15.48], [-12.08, -4.15, 15.86], [-3.15, 3.17, 16.02], [-12.82, -3.8, 17.38], [-2.41, 2.82, 17.53], [-2.69, 1.2, 17.92], [-2.66, 0.0, 18.06], [-12.36, -1.2, 18.2], [-12.08, -2.82, 18.58], [-3.15, 3.8, 18.74], [-12.82, -3.15, 20.1], [-2.4, 4.2, 20.24], [-2.67, 5.85, 20.58], [-0.2, 0.06, 20.84], [-12.29, -5.73, 21.1], [-12.09, -4.07, 21.37], [-3.13, 3.2, 21.41], [-12.86, -3.58, 22.86], [-2.47, 3.06, 23.03], [-2.63, 1.38, 23.42], [-2.73, 0.19, 23.36], [-12.02, -0.89, 22.84], [-12.07, -2.35, 23.75], [-3.21, 4.13, 24.06], [-7.99, -4.29, 6.56], [-9.48, -4.64, 7.06], [-12.62, 0.84, 6.99], [-12.38, -0.37, 7.02], [-7.4, -1.54, 7.05], [-7.27, -3.18, 7.58], [-10.42, -3.47, 7.85], [-7.99, -3.23, 9.19], [-9.67, -2.87, 9.31], [-9.94, -1.2, 9.5], [-9.89, -0.04, 9.8], [-9.9, 1.13, 10.08], [-9.67, 2.79, 10.42], [-10.42, -3.78, 10.58], [-7.99, -3.8, 11.93], [-9.66, -4.15, 12.09], [-12.36, 1.2, 12.47], [-12.33, 0.0, 12.61], [-7.53, -1.2, 12.75], [-7.25, -2.82, 13.14], [-10.41, -3.17, 13.29], [-7.99, -3.17, 14.66], [-9.66, -2.82, 14.81], [-9.94, -1.2, 15.19], [-9.91, 0.0, 15.34], [-9.94, 1.2, 15.48], [-7.25, -4.15, 15.86], [-10.41, -3.8, 16.02], [-7.99, -3.8, 17.38], [-9.66, -4.15, 17.53], [-12.36, 1.2, 17.92], [-12.33, 0.0, 18.06], [-7.53, -1.2, 18.2], [-7.25, -2.82, 18.58], [-10.41, -3.17, 18.74], [-7.99, -3.17, 20.11], [-9.66, -2.76, 20.24], [-9.82, -1.1, 20.5], [-9.94, 0.05, 20.79], [-10.11, 1.21, 21.08], [-7.29, -4.14, 21.35], [-10.42, -3.63, 21.52], [-7.99, -3.71, 22.9], [-9.7, -3.93, 23.07], [-10.03, -5.56, 23.47], [-12.21, 0.27, 23.14], [-7.35, -1.3, 24.0], [-7.08, -2.96, 24.15], [-10.51, -2.93, 24.23], [-10.31, -2.47, 47.06], [-12.52, -0.89, 47.33], [-1.76, 4.44, 45.46], [-11.32, -4.36, 45.23], [-10.32, -2.45, 42.94], [-12.54, -0.88, 43.02], [-1.71, 4.4, 41.0], [-11.38, -4.31, 41.0], [-10.17, -2.57, 38.9], [-12.59, -0.83, 38.9], [-1.71, 4.4, 36.81], [-11.38, -4.31, 36.81], [-10.17, -2.57, 34.71], [-12.59, -0.83, 34.71], [-1.71, 4.4, 32.62], [-11.38, -4.31, 32.62], [-10.37, -2.57, 30.64], [-12.57, -0.81, 30.55], [-1.85, 4.21, 28.18], [-11.38, -4.37, 28.39], [-10.32, -2.55, 26.1], [-12.85, -1.33, 26.0], [-0.64, 1.01, 47.06], [-2.85, 2.59, 47.33], [-4.18, 0.96, 45.46], [-1.65, -0.88, 45.23], [-0.65, 1.04, 42.94], [-2.87, 2.61, 43.02], [-4.13, 0.91, 41.0], [-1.71, -0.83, 41.0], [-0.5, 0.91, 38.9], [-2.92, 2.65, 38.9], [-4.13, 0.91, 36.81], [-1.71, -0.83, 36.81], [-0.5, 0.91, 34.71], [-2.92, 2.65, 34.71], [-4.13, 0.91, 32.62], [-1.71, -0.83, 32.62], [-0.68, 0.92, 30.46], [-2.9, 2.65, 30.63], [-4.04, 0.87, 28.43], [-1.71, -0.84, 28.42], [-0.73, 0.98, 26.57], [-3.02, 2.46, 26.52], [-5.47, 4.5, 47.06], [-5.26, -0.89, 47.33], [-6.6, -2.53, 45.46], [-6.49, 2.61, 45.23], [-5.48, 4.52, 42.94], [-5.29, -0.88, 43.02], [-6.54, -2.57, 41.0], [-6.54, 2.65, 41.0], [-5.33, 4.4, 38.9], [-5.33, -0.83, 38.9], [-6.54, -2.57, 36.81], [-6.54, 2.65, 36.81], [-5.33, 4.4, 34.71], [-5.33, -0.83, 34.71], [-6.54, -2.57, 32.62], [-6.54, 2.65, 32.62], [-5.46, 4.51, 30.71], [-5.34, -0.89, 30.66], [-6.56, -2.35, 28.29], [-6.6, 2.7, 27.89], [-6.56, 4.17, 25.52], [-5.33, -0.63, 26.43], [-7.89, 1.01, 47.06], [-7.68, -4.38, 47.33], [-11.43, 0.96, 45.46], [-8.91, -0.88, 45.23], [-7.9, 1.04, 42.94], [-7.7, -4.36, 43.02], [-11.38, 0.91, 41.0], [-8.96, -0.83, 41.0], [-7.75, 0.91, 38.9], [-7.75, -4.31, 38.9], [-11.38, 0.91, 36.81], [-8.96, -0.83, 36.81], [-7.75, 0.91, 34.71], [-7.75, -4.31, 34.71], [-11.38, 0.91, 32.62], [-8.96, -0.83, 32.62], [-7.96, 0.85, 30.56], [-7.78, -4.37, 30.49], [-11.5, 0.92, 28.65], [-8.94, -0.71, 28.43], [-8.14, 0.98, 26.43], [-7.87, -4.07, 26.34]], "largest_force_eV_per_A": 0.062}, "notes_on_the_results": {"warnings": ["The joined cell has rearranged, moving an atom of Ge in GeTe by 1.5 Å, and another search could end elsewhere.", "The crystals have begun to react or mix, and the values include that. These atoms have lost at least half of their shortest bonds to their own crystal, and are bonded to the other: 1 Ge of GeTe (from Te to N)."]}, "run_times": ["structure search with the learned potential PET-MAD and D3 (235 atoms): 919 s on 16 vCPUs (AMD EPYC).", "r²SCAN+rVV10 potentials and edges of a bulk crystal in our DFT code, 2 runs (2 to 14 atoms): 3 to 5 s each on 16 vCPUs (AMD EPYC).", "HSE06 band edges of a bulk crystal in our DFT code, 2 runs (2 to 14 atoms): 5 to 16 s each on 16 vCPUs (AMD EPYC).", "r²SCAN+rVV10 relaxation of a slab in our DFT code, 3 runs (88 to 235 atoms): 114 to 2,096 s each on 16 vCPUs (Intel Xeon).", "r²SCAN+rVV10 single point of a slab in our DFT code, 3 runs (88 to 235 atoms): 48 to 486 s each on 16 vCPUs (AMD EPYC, Intel Xeon)."]}